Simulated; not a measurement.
{"material": "P4₂/mnm ZnF₂(110) on Pnma AlO₂H(100)", "family": "junctions of semiconductors and insulators", "design": {"substrate": "AlO2H", "film": "ZnF2", "fit": 1}, "method": "One abrupt interface between two stoichiometric slabs in vacuum, at 0 K, with the film strained to the substrate. Indices are on the axes of each space group's standard setting. Each crystal was relaxed beforehand in r²SCAN+rVV10 in VASP. The learned potential PET-MAD ranked its faces and endings, and with D3 chose the arrangement, and but for magnetic metals and some other magnets set the film's thinning and inner displacements and each slab's far face, which DFT holds as they are. r²SCAN+rVV10 in our DFT code (PAW, 480 eV, dipole correction) relaxed up to 6 Å on each side of the interface, and the same atoms of each slab alone, for up to three pairs of endings. The values are those of the pair with the highest work of separation less the cost of its two cuts, which is the potential's less what the bare slabs gain in DFT. Band edges are those of the unstrained bulk crystals in HSE06, plus any spin–orbit shift from r²SCAN in VASP, lined up by the atoms' potentials in each slab's middle, and followed to the interface along any field there.", "check_against_measurements": {"summary": "The valence offsets were compared with published measurements on 103 pairs, whatever face was measured, and the conduction offsets on 40, many of them derived from measured gaps. They were 0.91 and 0.93 eV off (root mean square). Half of the valence offsets were within 0.38 eV, but 19 missed by over 1 eV, and the worst by 3.9 eV. Sorted afterwards, those with a face that is said to be made neutral by a partly filled plane, or with a warning of a field, did no better than predicting no change, and those with a gap of over 6 eV were about 1.2 eV off. The work and the dipole are unchecked. About a fifth of the library was added after this comparison: most of its magnets, ordered alloys and semimetals, every crystal of over 24 atoms, and those with Pr, Nd or a noble gas.", "properties": {"valence offset": {"bar": "missed, with a mean error in a change of 0.92 eV, against a bar of 0.35 and 1.76 for predicting no change", "least_change_taken_as_resolved": "0.95 eV"}, "conduction offset": {"bar": "missed, with a mean error in a change of 0.70 eV, against a bar of 0.35 and 1.42 for predicting no change", "least_change_taken_as_resolved": "0.95 eV"}}}, "warnings": ["Nothing tests how far the two crystals would react in time, or whether this interface could be grown. Other faces, endings or oxygen contents can give very different values."], "caution": "Some of these results are doubtful; see the notes after them.", "substrate": {"formula": "AlO2H", "space_group": "Pnma", "lattice_lengths_A": [9.377, 2.834, 4.359], "face": "(100)", "cells_in_the_ending": 1, "outer_planes_before_relaxing": "O, H at 0.3 Å, Al at 0.8 Å, O at 1.4 Å", "on_the_relaxed_bare_face": "each element's outermost atom lies at a depth of 0.0 Å for H, 0.3 Å for O and 1.4 Å for Al", "hse06_gap_eV": 7.85, "r2scan_rvv10_gap_without_spin_orbit_coupling_eV": 6.74, "spin_orbit_coupling_included": false, "bare_ionisation_energy_eV": 7.88, "bare_electron_affinity_eV": 0.03}, "film": {"formula": "ZnF2", "space_group": "P4_2/mnm", "lattice_lengths_A": [4.683, 4.683, 3.132], "face": "(110)", "cells_in_the_ending": 1, "outer_planes_before_relaxing": "F, Zn₂F₂ at 1.3 Å, F at 2.6 Å", "on_the_relaxed_bare_face": "each element's outermost atom lies at a depth of 0.0 Å for F and 1.1 Å for Zn", "note": "The lattice lengths are the unstrained crystal's, and the bare levels the strained film's.", "hse06_gap_eV": 6.15, "r2scan_rvv10_gap_without_spin_orbit_coupling_eV": 4.2, "spin_orbit_coupling_included": true, "bare_ionisation_energy_eV": 10.33, "bare_electron_affinity_eV": 4.18}, "fit": "3 cells of ZnF₂(110) on 5 of AlO₂H(100), with [1-11] along [02-1], in 61.8 Å² and 268 atoms; the film is strained by +1.9% and −2.6% in the plane and −0.2% along its normal", "values": {"valence_offset_eV": -1.4, "conduction_offset_eV": -3.1, "work_of_separation_J_per_m2": 1.08, "shortest_distance_across_A": 1.83, "interface_dipole_eV": 1.06, "alignment": "staggered (type II), with the lower conduction edge in ZnF₂ and the higher valence edge in AlO₂H"}, "standard_errors": {}, "definitions": {"valence_offset_eV": "The film's valence edge less the substrate's.", "conduction_offset_eV": "The film's conduction edge less the substrate's.", "work_of_separation_J_per_m2": "The energy to part the interface into two relaxed slabs, with the film still strained.", "shortest_distance_across_A": "The shortest distance between an atom of the substrate and one of the film.", "interface_dipole_eV": "How far joining raises the film's levels against the substrate's, from where a common vacuum level puts them."}, "search": ["the learned potential PET-MAD, with D3's dispersion, relaxed 32 placings, and has a work of separation of 1.10 J/m² for this one", "AlO₂H ends, before relaxing and in one cell of its face, in O, H at 0.3 Å, Al at 0.8 Å, O at 1.4 Å", "ZnF₂ ends, before relaxing and in one cell of its face, in F, Zn₂F₂ at 1.3 Å, F at 2.6 Å"], "other_endings": [], "bonding": "shortest distance across 1.83 Å (F–Al, the film's atom first); contacts within 1.17 times their covalent radii and 0.7 Å of both atoms' shortest: F–Al 4.9 per nm² at 1.83–1.95 Å, Zn–O 6.5 per nm² at 2.01–2.17 Å", "structure": {"cell_A": [[-5.668, 4.359, 0.0], [-2.834, -8.719, 0.0], [0.0, 0.0, 51.2]], "symbols": "O H Al O O Al H O O H Al O O Al H O O H Al O O Al H O O H Al O O Al H O O H Al O O Al H O O H Al O O Al H O O H Al O O Al H O O H Al O O Al H O O H Al O O Al H O O H Al O O Al H O O H Al O O Al H O O H Al O O Al H O O H Al O O Al H O O H Al O O Al H O O H Al O O Al H O O H Al O O Al H O O H Al O O Al H O O H Al O O Al H O O H Al O O Al H O O H Al O O Al H O F Zn Zn F F F F Zn Zn F F F F Zn Zn F F F F Zn Zn F F F F Zn Zn F F F F Zn Zn F F F F Zn Zn F F F F Zn Zn F F F F Zn Zn F F F F Zn Zn F F F F Zn Zn F F F F Zn Zn F F F F Zn Zn F F F F Zn Zn F F F F Zn Zn F F F F Zn Zn F F F F Zn Zn F F F F Zn Zn F F F", "substrate_atoms": 160, "positions_from_the_learned_potential_A": [[-4.96, -3.8, 6.74], [-4.96, -2.83, 6.7], [-3.54, -0.19, 7.74], [-4.96, -1.32, 8.15], [-3.54, -3.46, 9.18], [-4.96, -2.38, 9.65], [-3.54, -0.37, 10.19], [-3.54, -1.32, 10.51], [-4.96, -3.05, 11.53], [-4.96, -3.99, 11.87], [-3.54, -1.98, 12.36], [-4.96, -0.9, 12.88], [-3.54, -3.08, 13.85], [-4.96, -4.16, 14.37], [-3.54, -1.81, 14.86], [-3.54, -0.87, 15.2], [-4.96, -3.49, 16.22], [-4.96, -2.55, 16.56], [-3.54, -0.2, 17.05], [-4.96, -1.28, 17.57], [-3.54, -3.46, 18.54], [-4.96, -2.38, 19.06], [-3.54, -0.37, 19.55], [-3.54, -1.31, 19.89], [-4.95, -3.07, 20.89], [-4.95, -4.0, 21.26], [-3.53, -2.01, 21.73], [-4.96, -0.94, 22.2], [-3.52, -3.1, 23.24], [-4.99, -4.13, 23.8], [-3.56, -1.75, 24.09], [-3.56, -0.87, 24.56], [-4.96, 0.56, 6.74], [-4.96, 1.53, 6.7], [-6.38, -4.55, 7.74], [-4.96, 3.04, 8.15], [-3.54, 0.9, 9.18], [-4.96, 1.98, 9.65], [-6.38, -4.73, 10.19], [-6.38, -5.68, 10.51], [-4.96, 1.31, 11.53], [-4.96, 0.37, 11.87], [-3.54, 2.38, 12.36], [-4.96, 3.46, 12.88], [-3.54, 1.28, 13.85], [-4.96, 0.2, 14.37], [-3.54, 2.55, 14.86], [-6.38, -5.23, 15.2], [-4.96, 0.87, 16.22], [-4.96, 1.81, 16.56], [-6.38, -4.56, 17.05], [-4.96, 3.08, 17.57], [-3.54, 0.9, 18.54], [-4.96, 1.98, 19.06], [-6.38, -4.73, 19.55], [-6.38, -5.67, 19.89], [-4.97, 1.33, 20.89], [-4.95, 0.38, 21.19], [-3.55, 2.42, 21.76], [-4.98, 3.48, 22.26], [-3.59, 1.26, 23.18], [-4.95, 0.15, 23.6], [-3.52, 2.67, 24.31], [-6.38, -5.11, 24.56], [-2.12, -3.8, 6.74], [-2.12, -2.83, 6.7], [-0.71, -0.19, 7.74], [-2.13, -1.32, 8.15], [-6.38, 0.9, 9.18], [-2.13, -2.38, 9.65], [-0.71, -0.37, 10.19], [-0.71, -1.32, 10.51], [-2.13, -3.05, 11.53], [-2.13, -3.99, 11.87], [-0.71, -1.98, 12.36], [-2.13, -0.9, 12.88], [-6.38, 1.28, 13.85], [-2.13, -4.16, 14.37], [-0.71, -1.81, 14.86], [-0.71, -0.87, 15.2], [-2.13, -3.49, 16.22], [-2.13, -2.55, 16.56], [-0.71, -0.2, 17.05], [-2.13, -1.28, 17.57], [-6.38, 0.9, 18.54], [-2.13, -2.38, 19.06], [-0.71, -0.37, 19.55], [-0.71, -1.31, 19.89], [-2.12, -3.05, 20.91], [-2.11, -3.99, 21.28], [-0.71, -1.95, 21.77], [-2.14, -0.9, 22.27], [-6.37, 1.3, 23.26], [-2.12, -4.15, 23.81], [-0.74, -1.7, 24.39], [-0.77, -0.75, 24.66], [-2.12, 0.56, 6.74], [-2.12, 1.53, 6.7], [-3.54, -4.55, 7.74], [-4.96, -5.68, 8.15], [-3.54, -7.82, 9.18], [-4.96, -6.74, 9.65], [-3.54, -4.73, 10.19], [-3.54, -5.68, 10.51], [-2.13, 1.31, 11.53], [-2.13, 0.37, 11.87], [-3.54, -6.34, 12.36], [-4.96, -5.26, 12.88], [-3.54, -7.44, 13.85], [-2.13, 0.2, 14.37], [-3.54, -6.17, 14.86], [-3.54, -5.23, 15.2], [-2.13, 0.87, 16.22], [-4.96, -6.91, 16.56], [-3.54, -4.56, 17.05], [-4.96, -5.64, 17.57], [-3.54, -7.82, 18.54], [-4.96, -6.74, 19.06], [-3.54, -4.73, 19.55], [-3.54, -5.67, 19.89], [-2.13, 1.33, 20.9], [-2.14, 0.39, 21.25], [-3.54, -6.32, 21.77], [-4.94, -5.25, 22.28], [-3.55, -7.43, 23.23], [-2.15, 0.24, 23.76], [-3.51, -6.1, 24.28], [-3.47, -5.2, 24.71], [-7.79, -3.8, 6.74], [-7.79, -2.83, 6.7], [-6.38, -0.19, 7.74], [-2.13, -5.68, 8.15], [-6.38, -3.46, 9.18], [-7.79, -2.38, 9.65], [-6.38, -0.37, 10.19], [-6.38, -1.32, 10.51], [-7.79, -3.05, 11.53], [-7.79, -3.99, 11.87], [-6.38, -1.98, 12.36], [-2.13, -5.26, 12.88], [-6.38, -3.08, 13.85], [-7.79, -4.16, 14.37], [-6.38, -1.81, 14.86], [-6.38, -0.87, 15.2], [-7.79, -3.49, 16.22], [-7.79, -2.55, 16.56], [-6.38, -0.2, 17.05], [-2.13, -5.64, 17.57], [-6.38, -3.46, 18.54], [-7.79, -2.38, 19.06], [-6.38, -0.37, 19.55], [-6.38, -1.31, 19.89], [-7.8, -3.04, 20.9], [-7.81, -3.97, 21.28], [-6.39, -2.0, 21.77], [-2.11, -5.25, 22.3], [-6.37, -3.06, 23.22], [-7.77, -4.12, 23.78], [-6.22, -1.55, 24.74], [-6.26, -0.58, 24.74], [-6.23, 0.35, 44.5], [-1.98, -1.1, 43.11], [-1.98, -4.74, 43.38], [-2.87, -2.91, 43.33], [-3.92, -0.75, 43.33], [-6.23, 0.34, 41.93], [-1.98, -1.1, 41.16], [-6.23, 0.34, 39.94], [-3.4, -1.83, 39.85], [-4.25, -0.07, 39.88], [-2.55, -3.6, 39.89], [-1.98, -1.11, 38.6], [-6.23, 0.35, 37.9], [-1.98, -1.1, 36.6], [-1.98, -4.74, 36.6], [-2.84, -2.97, 36.6], [-3.96, -0.69, 36.6], [-6.23, 0.34, 35.29], [-1.98, -1.11, 34.6], [-6.23, 0.35, 33.29], [-3.4, -1.83, 33.29], [-4.25, -0.06, 33.29], [-2.54, -3.6, 33.29], [-1.98, -1.11, 31.99], [-6.23, 0.35, 31.29], [-2.0, -1.09, 29.96], [-1.98, -4.73, 30.0], [-2.82, -2.93, 30.03], [-3.97, -0.69, 29.89], [-6.32, 0.52, 28.69], [-1.96, -1.32, 27.72], [-6.22, 0.31, 26.74], [-3.48, -1.8, 26.45], [-4.27, -0.1, 27.02], [-2.16, -3.2, 25.72], [-2.31, 1.22, 25.29], [-3.4, -5.46, 44.5], [-4.81, -2.56, 43.11], [-4.81, -6.19, 43.38], [-5.7, -4.36, 43.33], [-6.76, -2.21, 43.33], [-3.39, -5.47, 41.93], [-4.81, -2.56, 41.16], [-3.4, -5.47, 39.94], [-6.23, -3.29, 39.85], [-7.08, -1.52, 39.88], [-5.38, -5.06, 39.89], [-4.81, -2.56, 38.6], [-3.4, -5.46, 37.9], [-4.82, -2.56, 36.6], [-4.81, -6.19, 36.6], [-5.67, -4.42, 36.6], [-6.79, -2.15, 36.6], [-3.39, -5.47, 35.29], [-4.81, -2.56, 34.6], [-3.4, -5.46, 33.29], [-6.23, -3.28, 33.29], [-7.09, -1.52, 33.29], [-5.38, -5.05, 33.29], [-4.81, -2.56, 31.99], [-3.4, -5.46, 31.29], [-4.79, -2.56, 29.98], [-4.79, -6.17, 29.99], [-5.66, -4.39, 29.99], [-6.78, -2.15, 29.87], [-3.39, -5.3, 28.7], [-4.65, -2.63, 27.91], [-3.38, -5.75, 26.69], [-6.22, -3.39, 26.9], [-7.08, -1.47, 27.07], [-5.3, -5.19, 26.96], [-4.93, -3.04, 25.4], [-3.4, 1.8, 44.5], [-7.65, -4.01, 43.11], [-4.81, 1.08, 43.38], [-5.7, 2.9, 43.33], [-1.09, 0.7, 43.33], [-3.39, 1.79, 41.93], [-7.65, -4.01, 41.16], [-3.4, 1.8, 39.94], [-0.56, -0.38, 39.85], [-4.25, -7.33, 39.88], [-5.38, 2.21, 39.89], [-7.65, -4.02, 38.6], [-3.4, 1.8, 37.9], [-7.65, -4.01, 36.6], [-4.81, 1.08, 36.6], [-5.67, 2.84, 36.6], [-1.13, 0.76, 36.6], [-3.39, 1.8, 35.29], [-7.65, -4.01, 34.6], [-3.4, 1.8, 33.29], [-0.56, -0.38, 33.29], [-4.25, -7.33, 33.29], [-5.38, 2.21, 33.29], [-7.65, -4.02, 31.99], [-3.4, 1.8, 31.29], [-7.66, -4.02, 30.02], [-4.84, 1.09, 30.07], [-5.73, 2.86, 30.0], [-1.14, 0.75, 30.0], [-3.47, 1.85, 28.82], [-7.57, -4.29, 27.99], [-3.3, 1.7, 26.9], [-0.51, -0.43, 26.64], [-4.09, -7.46, 27.4], [-5.24, 2.1, 26.46], [-7.8, -3.28, 25.51]], "relaxed_positions_A": [[-4.96, -3.8, 6.74], [-4.96, -2.83, 6.7], [-3.54, -0.19, 7.74], [-4.96, -1.32, 8.15], [-3.54, -3.46, 9.18], [-4.96, -2.38, 9.65], [-3.54, -0.37, 10.19], [-3.54, -1.32, 10.51], [-4.96, -3.05, 11.53], [-4.96, -3.99, 11.87], [-3.54, -1.98, 12.36], [-4.96, -0.9, 12.88], [-3.54, -3.08, 13.85], [-4.96, -4.16, 14.37], [-3.54, -1.81, 14.86], [-3.54, -0.87, 15.2], [-4.96, -3.49, 16.22], [-4.96, -2.55, 16.56], [-3.54, -0.2, 17.05], [-4.96, -1.28, 17.57], [-3.54, -3.46, 18.54], [-4.96, -2.38, 19.06], [-3.54, -0.37, 19.55], [-3.54, -1.31, 19.89], [-4.95, -3.06, 20.9], [-4.96, -4.0, 21.25], [-3.53, -2.01, 21.73], [-4.96, -0.95, 22.22], [-3.53, -3.1, 23.25], [-4.99, -4.14, 23.8], [-3.56, -1.75, 24.11], [-3.56, -0.86, 24.58], [-4.96, 0.56, 6.74], [-4.96, 1.53, 6.7], [-6.38, -4.55, 7.74], [-4.96, 3.04, 8.15], [-3.54, 0.9, 9.18], [-4.96, 1.98, 9.65], [-6.38, -4.73, 10.19], [-6.38, -5.68, 10.51], [-4.96, 1.31, 11.53], [-4.96, 0.37, 11.87], [-3.54, 2.38, 12.36], [-4.96, 3.46, 12.88], [-3.54, 1.28, 13.85], [-4.96, 0.2, 14.37], [-3.54, 2.55, 14.86], [-6.38, -5.23, 15.2], [-4.96, 0.87, 16.22], [-4.96, 1.81, 16.56], [-6.38, -4.56, 17.05], [-4.96, 3.08, 17.57], [-3.54, 0.9, 18.54], [-4.96, 1.98, 19.06], [-6.38, -4.73, 19.55], [-6.38, -5.67, 19.89], [-4.97, 1.33, 20.9], [-4.96, 0.38, 21.18], [-3.55, 2.41, 21.76], [-4.97, 3.47, 22.27], [-3.6, 1.24, 23.18], [-4.95, 0.15, 23.6], [-3.53, 2.67, 24.31], [-6.39, -5.12, 24.59], [-2.12, -3.8, 6.74], [-2.12, -2.83, 6.7], [-0.71, -0.19, 7.74], [-2.13, -1.32, 8.15], [-6.38, 0.9, 9.18], [-2.13, -2.38, 9.65], [-0.71, -0.37, 10.19], [-0.71, -1.32, 10.51], [-2.13, -3.05, 11.53], [-2.13, -3.99, 11.87], [-0.71, -1.98, 12.36], [-2.13, -0.9, 12.88], [-6.38, 1.28, 13.85], [-2.13, -4.16, 14.37], [-0.71, -1.81, 14.86], [-0.71, -0.87, 15.2], [-2.13, -3.49, 16.22], [-2.13, -2.55, 16.56], [-0.71, -0.2, 17.05], [-2.13, -1.28, 17.57], [-6.38, 0.9, 18.54], [-2.13, -2.38, 19.06], [-0.71, -0.37, 19.55], [-0.71, -1.31, 19.89], [-2.11, -3.05, 20.92], [-2.1, -3.99, 21.26], [-0.71, -1.95, 21.77], [-2.14, -0.91, 22.28], [-6.37, 1.29, 23.27], [-2.12, -4.15, 23.78], [-0.73, -1.7, 24.4], [-0.76, -0.75, 24.67], [-2.12, 0.56, 6.74], [-2.12, 1.53, 6.7], [-3.54, -4.55, 7.74], [-4.96, -5.68, 8.15], [-3.54, -7.82, 9.18], [-4.96, -6.74, 9.65], [-3.54, -4.73, 10.19], [-3.54, -5.68, 10.51], [-2.13, 1.31, 11.53], [-2.13, 0.37, 11.87], [-3.54, -6.34, 12.36], [-4.96, -5.26, 12.88], [-3.54, -7.44, 13.85], [-2.13, 0.2, 14.37], [-3.54, -6.17, 14.86], [-3.54, -5.23, 15.2], [-2.13, 0.87, 16.22], [-4.96, -6.91, 16.56], [-3.54, -4.56, 17.05], [-4.96, -5.64, 17.57], [-3.54, -7.82, 18.54], [-4.96, -6.74, 19.06], [-3.54, -4.73, 19.55], [-3.54, -5.67, 19.89], [-2.14, 1.33, 20.91], [-2.14, 0.38, 21.25], [-3.54, -6.33, 21.76], [-4.94, -5.26, 22.3], [-3.53, -7.44, 23.24], [-2.15, 0.23, 23.76], [-3.5, -6.11, 24.26], [-3.46, -5.21, 24.71], [-7.79, -3.8, 6.74], [-7.79, -2.83, 6.7], [-6.38, -0.19, 7.74], [-2.13, -5.68, 8.15], [-6.38, -3.46, 9.18], [-7.79, -2.38, 9.65], [-6.38, -0.37, 10.19], [-6.38, -1.32, 10.51], [-7.79, -3.05, 11.53], [-7.79, -3.99, 11.87], [-6.38, -1.98, 12.36], [-2.13, -5.26, 12.88], [-6.38, -3.08, 13.85], [-7.79, -4.16, 14.37], [-6.38, -1.81, 14.86], [-6.38, -0.87, 15.2], [-7.79, -3.49, 16.22], [-7.79, -2.55, 16.56], [-6.38, -0.2, 17.05], [-2.13, -5.64, 17.57], [-6.38, -3.46, 18.54], [-7.79, -2.38, 19.06], [-6.38, -0.37, 19.55], [-6.38, -1.31, 19.89], [-7.8, -3.04, 20.91], [-7.8, -3.98, 21.26], [-6.39, -2.01, 21.76], [-2.11, -5.26, 22.3], [-6.37, -3.07, 23.22], [-7.77, -4.13, 23.78], [-6.23, -1.56, 24.73], [-6.27, -0.58, 24.74], [-6.23, 0.35, 44.49], [-1.97, -1.1, 43.11], [-1.97, -4.73, 43.37], [-2.86, -2.91, 43.32], [-3.92, -0.75, 43.33], [-6.22, 0.34, 41.92], [-1.98, -1.1, 41.16], [-6.23, 0.35, 39.94], [-3.39, -1.83, 39.84], [-4.24, -0.07, 39.88], [-2.54, -3.6, 39.89], [-1.97, -1.11, 38.59], [-6.23, 0.35, 37.9], [-1.98, -1.1, 36.59], [-1.98, -4.74, 36.59], [-2.83, -2.97, 36.59], [-3.96, -0.69, 36.59], [-6.23, 0.35, 35.29], [-1.98, -1.1, 34.59], [-6.23, 0.35, 33.29], [-3.39, -1.83, 33.29], [-4.25, -0.06, 33.29], [-2.54, -3.6, 33.29], [-1.97, -1.11, 31.98], [-6.23, 0.35, 31.29], [-2.0, -1.09, 29.92], [-1.97, -4.72, 29.99], [-2.82, -2.93, 30.05], [-3.97, -0.69, 29.92], [-6.31, 0.52, 28.69], [-1.97, -1.3, 27.76], [-6.22, 0.29, 26.72], [-3.47, -1.8, 26.44], [-4.27, -0.09, 27.03], [-2.19, -3.24, 25.77], [-2.3, 1.19, 25.31], [-3.39, -5.46, 44.49], [-4.81, -2.55, 43.11], [-4.81, -6.19, 43.37], [-5.7, -4.36, 43.32], [-6.75, -2.2, 43.33], [-3.39, -5.47, 41.92], [-4.81, -2.55, 41.16], [-3.39, -5.47, 39.94], [-6.23, -3.29, 39.84], [-7.08, -1.52, 39.88], [-5.38, -5.05, 39.89], [-4.81, -2.56, 38.59], [-3.39, -5.46, 37.9], [-4.81, -2.56, 36.59], [-4.81, -6.19, 36.59], [-5.67, -4.42, 36.59], [-6.79, -2.14, 36.59], [-3.39, -5.47, 35.29], [-4.81, -2.56, 34.59], [-3.39, -5.46, 33.29], [-6.23, -3.28, 33.29], [-7.08, -1.52, 33.29], [-5.37, -5.05, 33.29], [-4.81, -2.56, 31.98], [-3.39, -5.46, 31.29], [-4.79, -2.56, 29.97], [-4.78, -6.16, 29.96], [-5.66, -4.4, 30.01], [-6.78, -2.15, 29.91], [-3.39, -5.28, 28.7], [-4.65, -2.64, 27.93], [-3.37, -5.77, 26.66], [-6.22, -3.41, 26.92], [-7.08, -1.49, 27.11], [-5.27, -5.18, 27.02], [-4.94, -3.07, 25.44], [-3.39, 1.81, 44.49], [-7.64, -4.01, 43.11], [-4.81, 1.08, 43.37], [-5.7, 2.91, 43.32], [-1.08, 0.7, 43.33], [-3.39, 1.8, 41.92], [-7.64, -4.01, 41.16], [-3.39, 1.8, 39.94], [-0.56, -0.38, 39.84], [-4.24, -7.33, 39.88], [-5.38, 2.21, 39.89], [-7.64, -4.01, 38.59], [-3.39, 1.8, 37.9], [-7.65, -4.01, 36.59], [-4.81, 1.08, 36.59], [-5.67, 2.84, 36.59], [-1.12, 0.76, 36.59], [-3.39, 1.8, 35.29], [-7.64, -4.01, 34.59], [-3.39, 1.8, 33.29], [-0.56, -0.38, 33.29], [-4.25, -7.33, 33.29], [-5.37, 2.22, 33.29], [-7.64, -4.01, 31.98], [-3.39, 1.8, 31.29], [-7.65, -4.03, 30.01], [-4.84, 1.09, 30.05], [-5.71, 2.86, 30.01], [-1.14, 0.76, 30.03], [-3.47, 1.86, 28.82], [-7.56, -4.31, 28.01], [-3.3, 1.73, 26.89], [-0.52, -0.43, 26.64], [-4.07, -7.46, 27.45], [-5.25, 2.1, 26.5], [-7.79, -3.29, 25.53]], "largest_force_eV_per_A": 0.221}, "notes_on_the_results": {"warnings": ["The joined cell has rearranged, moving an atom of F in ZnF₂ by 2.3 Å, and another search could end elsewhere.", "The crystals have begun to react or mix, and the values include that. These atoms have lost at least half of their shortest bonds to their own crystal, and are bonded to the other: 1 F of ZnF₂ (from Zn to Al)."]}, "run_times": ["structure search with the learned potential PET-MAD and D3 (268 atoms): 1,059 s on 16 vCPUs (AMD EPYC).", "r²SCAN+rVV10 potentials and edges of a bulk crystal in our DFT code, 2 runs (6 to 16 atoms): 5 to 8 s each on 16 vCPUs (AMD EPYC).", "HSE06 band edges of a bulk crystal in our DFT code, 2 runs (6 to 16 atoms): 5 to 7 s each on 16 vCPUs (AMD EPYC).", "r²SCAN+rVV10 relaxation of a slab in our DFT code, 3 runs (108 to 268 atoms): 125 to 1,429 s each on 16 vCPUs (Intel Xeon).", "r²SCAN+rVV10 single point of a slab in our DFT code, 3 runs (108 to 268 atoms): 85 to 406 s each on 16 vCPUs (Intel Xeon)."]}